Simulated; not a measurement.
{"formula": "Sc4MgZn3", "space_group": "P4/mmm", "property": "plasma frequency and Fermi velocity", "method": {"name": "r²SCAN", "program": "The DFT code and BoltzTraP2 26.3.1", "known_error": "In our tests on 28 metals, its plasma frequencies missed the measured ones by 13% in the median and were mostly too high, most of all in the magnets Fe and FeSn, at 1.7 and 2.6 times the measured."}, "notes": ["BoltzTraP2 interpolated the bands from 330 irreducible k-points. The sums over the Fermi surface are at 300 K, without spin–orbit coupling. The plasma frequency is Drude's, unscreened. All electrons are taken to have one mean free path λ, which isn't calculated. Correlations that make electrons heavier are left out."], "caution": "The crystal's structure or ground state is in some doubt; see the notes after the results.", "values": {"plasma_frequency_eV": 2.98, "rms_fermi_velocity_1e5_m_per_s": 2.89, "resistivity_times_mean_free_path_1e-16_ohm_m2": 17.7, "lowest_plasma_frequency_eV": 2.48, "highest_plasma_frequency_eV": 3.21, "resistivity_times_mean_free_path_along_best_axis_1e-16_ohm_m2": 15.3, "resistivity_times_mean_free_path_along_worst_axis_1e-16_ohm_m2": 25.4}, "structure": {"cell": {"a": 3.342, "c": 14.117}, "sites": [["Sc", "2g", 0, 0, 0.1498], ["Sc", "2g", 0, 0, 0.3825], ["Mg", "1c", 0.5, 0.5, 0], ["Zn", "1d", 0.5, 0.5, 0.5], ["Zn", "2h", 0.5, 0.5, 0.2638]], "relaxed_in": "r²SCAN", "starting_structure": "a guess, made by putting other elements into another crystal's structure, and relaxing or resizing it with learned potentials"}, "ground_state": {"method": "r²SCAN", "program": "dft", "energy_above_hull_meV_per_atom": 4, "magnetic_order": "none"}, "notes_on_the_results": {"notes": ["The plasma frequency is 3.21 eV in the ab plane and 2.48 along c, with a root mean square of 2.98. On their own k-mesh, these sums have 0.80 states per eV and atom at the Fermi level.", "The resistivity times λ is 15.3 × 10⁻¹⁶ Ω m² in the ab plane and 25.4 along c, with a harmonic mean of 17.7.", "The remaining notes are on the crystal's structure and ground state.", "Learned potentials relaxed some other structures of this formula and put them higher, and DFT didn't calculate them, so one may still be lower."]}, "run_times": {"this_property": ["r²SCAN single point with band energies, 2 runs (8 atoms, 288 k-points): 14 s (bands at 63 k-points) and 21 s (bands at 144 k-points) on 4 vCPUs (AMD EPYC).", "r²SCAN single point with band energies, 3 runs (8 atoms, 288 k-points): from 9 s to 13 s (both of those: bands at 320 k-points) on 16 vCPUs (AMD EPYC), summing to 34 s.", "BoltzTraP2, band interpolation and Boltzmann transport, 3 runs (8 atoms, 7 bands): from 5 s (144 irreducible k-points) to 7 s (330 irreducible k-points) on 4 vCPUs (AMD EPYC), summing to 18 s.", "Together these used 13 vCPU-minutes."]}}